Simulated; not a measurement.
{"formula": "Sr5P3H", "space_group": "P6_3/mcm", "property": "band gap", "method": {"name": "HSE06, without phonons or spin–orbit coupling, but for the values that name the coupling", "program": "dft", "known_error": "In our tests on 150 semiconductors to which it gave 1 to 4 eV, HSE06 missed the measured gap by 0.3 eV on average, and was up to about 1 eV too narrow in ionic ones."}, "notes": ["HSE06's band edges were sought on its k-mesh, at points where the ground state's bands lie at or near their edges, and where its own levels pointed to a narrower gap. So a place that symmetry doesn't fix is usually taken from those bands, and is only rough.", "Coordinates of k are in the reciprocal axes of the conventional cell."], "structure": {"cell": {"a": 8.74, "c": 6.971}, "sites": [["Sr", "4d", "1/3", "2/3", 0], ["Sr", "6g", 0.2506, 0, 0.25], ["P", "6g", 0.6082, 0, 0.25], ["H", "2b", 0, 0, 0]], "relaxed_in": "r²SCAN+rVV10", "starting_structure": "a guess, made by putting other elements into another crystal's structure, and relaxing or resizing it with learned potentials"}, "values": {"band_gap_eV": 1.46, "gap_type": "indirect", "valence_top_at": "Γ", "conduction_bottom_at": "near k = (0.33, 0.27, 0)", "least_direct_gap_eV": 1.56, "least_direct_gap_at": "Γ", "band_gap_with_spin_orbit_eV": 1.46}, "ground_state": {"method": "r²SCAN+rVV10", "program": "dft", "energy_above_hull_meV_per_atom": 0, "band_gap_eV": 1.17, "magnetic_order": "none"}, "notes_on_the_results": {"notes": ["Spin–orbit coupling doesn't change the gap in r²SCAN on this structure, and so is taken not to change HSE06's."]}, "run_times": {"this_property": ["HSE06 single point with band energies (18 atoms, 36 k-points, bands at 2 k-points): 31 s on 16 vCPUs (Intel Xeon).", "r²SCAN single point, 2 runs (18 atoms): 13 s (36 k-points) and 40 s (150 k-points) on 4 vCPUs (Intel Xeon).", "r²SCAN single point with band energies (18 atoms, 36 k-points, bands at 40 k-points): 11 s on 16 vCPUs (Intel Xeon).", "r²SCAN single point with band energies (18 atoms, 36 k-points, bands at 11 k-points): 19 s on 4 vCPUs (Intel Xeon).", "r²SCAN+SOC single point with band energies (18 atoms, 36 k-points, with a search for the band edges over many further k-points): 21 s on 16 vCPUs (Intel Xeon).", "Together these used 22 vCPU-minutes.", "Of these, the runs added for a study of the band edges with spin–orbit coupling (methods run: r²SCAN, r²SCAN+SOC) used 13 vCPU-minutes.", "A calculation may also rest on runs that weren't added for it."]}}